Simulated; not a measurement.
{"formula": "Ba4N2F", "space_group": "R-3m", "property": "plasma frequency and Fermi velocity", "method": {"name": "r²SCAN+rVV10", "program": "The DFT code and BoltzTraP2 26.3.1", "known_error": "In our tests on 28 metals, its plasma frequencies missed the measured ones by 13% in the median and were mostly too high, most of all in the magnets Fe and FeSn, at 1.7 and 2.6 times the measured."}, "notes": ["BoltzTraP2 interpolated the bands from 299 irreducible k-points. The sums over the Fermi surface are at 300 K, without spin–orbit coupling. The plasma frequency is Drude's, unscreened. All electrons are taken to have one mean free path λ, which isn't calculated. Correlations that make electrons heavier are left out."], "values": {"plasma_frequency_eV": 1.73, "rms_fermi_velocity_1e5_m_per_s": 3.0, "resistivity_times_mean_free_path_1e-16_ohm_m2": 52.4, "lowest_plasma_frequency_eV": 0.64, "highest_plasma_frequency_eV": 2.07, "resistivity_times_mean_free_path_along_best_axis_1e-16_ohm_m2": 37.5, "resistivity_times_mean_free_path_along_worst_axis_1e-16_ohm_m2": 259}, "structure": {"cell": {"a": 3.966, "c": 42.612}, "sites": [["Ba", "6c", 0, 0, 0.1118], ["Ba", "6c", 0, 0, 0.2918], ["N", "6c", 0, 0, 0.4105], ["F", "3a", 0, 0, 0]], "relaxed_in": "r²SCAN+rVV10", "starting_structure": "a guess, made by putting other elements into another crystal's structure, and relaxing or resizing it with learned potentials"}, "ground_state": {"method": "r²SCAN+rVV10", "program": "dft", "energy_above_hull_meV_per_atom": 0, "magnetic_order": "none"}, "notes_on_the_results": {"notes": ["The plasma frequency is 2.07 eV in the ab plane and 0.64 along c, with a root mean square of 1.73. On their own k-mesh, these sums have 0.35 states per eV and atom at the Fermi level.", "The resistivity times λ is 37.5 × 10⁻¹⁶ Ω m² in the ab plane and 259 along c, with a harmonic mean of 52.4."]}, "run_times": {"this_property": ["r²SCAN+rVV10 single point with band energies (7 atoms, 256 k-points, bands at 49 k-points): 15 s on 4 vCPUs (AMD EPYC).", "r²SCAN+rVV10 single point with band energies, 4 runs (7 atoms, 256 k-points): from 7 s (bands at 132 k-points) to 13 s (bands at 299 k-points) on 16 vCPUs (AMD EPYC), summing to 43 s.", "BoltzTraP2, band interpolation and Boltzmann transport, 3 runs (7 atoms, 2 bands): from 2 s (49 irreducible k-points) to 2 s (299 irreducible k-points) on 4 vCPUs (AMD EPYC), summing to 6 s.", "Together these used 13 vCPU-minutes."]}}